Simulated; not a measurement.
{"formula": "VNi15Si4", "space_group": "P4/mmm", "property": "orbital make-up of the electronic states", "method": {"name": "r²SCAN, with Löwdin's projections of the states", "program": "our DFT code", "known_error": "In our tests on 61 crystals, our DFT code and VASP agreed within 0.05 eV on a centre and 1 point on a share nine times in ten, but another choice of orbitals often changes a share by 10 to 60% of itself, and typically moves a centre by 0.1 eV, or by 0.3 for an early metal's d and 0.7 for a metal's p."}, "notes": ["Our DFT code projects the states on free atoms' orbitals, made orthogonal by Löwdin's method, and our own script averages over energy, so counts and shares are approximate.", "A shell's centre is the mean energy of the middle 80% of its filled states, over all its element's atoms, and its marks are the means around their 10% and 90% points. Its count includes its share of the bonds, so a formally empty shell has one too.", "Energies are from the Fermi level, and states are counted down to −12 eV, or −17 for V 3d and Si 3p. A shell may have gaps between its marks, so its centre is a mean and needn't be a level. Weight in a distant band can pull a mark far out, and the centre too.", "Densities of states are of both spins, and are converged to about 5%, except beside narrow peaks and in dips. Those at the Fermi level are averaged over about 0.1 eV, so beside a steep edge they take in its tail.", "The rest of the states lies in shells that aren't named, such as most elements' outer s, or in no orbital, as between the atoms. Most metals' empty p shells aren't projected on, so their neighbours' counts and shares take in part of that weight."], "structure": {"cell": {"a": 3.477, "c": 17.355}, "sites": [["V", "1a", 0, 0, 0], ["Ni", "1c", 0.5, 0.5, 0], ["Ni", "2e", 0, 0.5, 0.5], ["Ni", "2h", 0.5, 0.5, 0.2008], ["Ni", "2h", 0.5, 0.5, 0.4001], ["Ni", "4i", 0, 0.5, 0.1009], ["Ni", "4i", 0, 0.5, 0.3006], ["Si", "2g", 0, 0, 0.2035], ["Si", "2g", 0, 0, 0.4013]], "relaxed_in": "r²SCAN", "starting_structure": "a guess, made by putting other elements into another crystal's structure, and relaxing or resizing it with learned potentials"}, "values": {"filled_shells": {"V 3d": {"electrons_per_atom": 3.9, "centre_eV": -3.17, "lower_mark_eV": -5.1, "upper_mark_eV": -1.2}, "Ni 3d": {"electrons_per_atom": 8.9, "centre_eV": -2.38, "lower_mark_eV": -4.5, "upper_mark_eV": -0.8}, "Si 3p": {"electrons_per_atom": 3.0, "centre_eV": -5.26, "lower_mark_eV": -7.8, "upper_mark_eV": -2.4}}, "states_at_the_fermi_level_per_eV_per_atom": 0.28, "mean_states_per_eV_per_atom_in_ranges_from_the_fermi_level": {"−1.5 to 0 eV": 1.4, "−0.3 to 0 eV": 0.42, "0 to 0.3 eV": 0.49, "0 to 1.5 eV": 0.62}, "shares_at_the_fermi_level_percent": {"Ni 3d": 71, "V 3d": 15, "Si 3p": 10, "the rest": 4}, "states_at_the_fermi_level_per_eV_per_atom_of_its_element": {"V 3d": 0.84, "Ni 3d": 0.26, "Si 3p": 0.13}}, "ground_state": {"method": "r²SCAN", "program": "our DFT code", "energy_above_hull_meV_per_atom": 3, "magnetic_order": "none"}, "notes_on_the_results": {"notes": ["Within 1.5 eV of the Fermi level the density of states, per eV and atom and averaged over about 0.1 eV, is highest (2.98) at the lower end of that range. Within 1.5 eV of the Fermi level it is lowest (0.28) at the Fermi level."]}, "run_times": {"this_property": ["Our DFT code, r²SCAN single point with density of states (20 atoms, 300 k-points, 1,444-point k-mesh for the density of states): 63 s on 16 vCPUs (Intel Xeon)."]}}